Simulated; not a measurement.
{"series": "Ordered monolayers: R–SO₃H → RSO₃* + H*; bare monoclinic HfO₂(001); 2.53 molecules per nm²", "what_changes": "the tail", "about": "These values are gathered from the members' own records, and the series may have further members that aren't given here. A pair of members is compared in the methods that have both. The methods disagree on it if two put it in opposite orders, each by more than any stated margin, and it's otherwise too close to tell if one is within that margin. Signs are counted likewise. A percentage is null where the mean size is within the margin. Agreement between methods doesn't show that they're right.", "quantities": [{"quantity": "the energy of the equation, per molecule, in eV", "methods_and_checks": ["Plane-wave PAW DFT in VASP 6.6.1, at 0 K with no vibrations. rev-vdW-DF2 relaxed the structures, and r²SCAN+rVV10, optB88-vdW and BEEF-vdW are single points on those. These calculations missed our marks against measured monolayers, as their changes of work function are off by 69 to 87%, mostly too negative, and their energies are unchecked. A second, harder search of 55 random layers found a packing over 0.1 eV lower for 3 of them, by up to 0.3 eV (16%). It moved their changes of work function, which depend strongly on the packing, by about 0.14 eV (12%) on average, and by up to 1.6 eV."], "members": [{"member": "R = butyl", "note": "One of the face's O has moved by 2.1 Å under the layer, and the values include that change of the face.", "rev-vdW-DF2": -3.15, "r²SCAN+rVV10": -3.49, "optB88-vdW": -3.42, "BEEF-vdW": -2.65}, {"member": "R = phenyl", "note": "One of the face's O has moved by 1.8 Å under the layer, and the values include that change of the face.", "rev-vdW-DF2": -2.99, "r²SCAN+rVV10": -3.3, "optB88-vdW": -3.29, "BEEF-vdW": -2.51}, {"member": "R = octyl", "note": "One of the face's O has moved by 2.1 Å under the layer, and the values include that change of the face.", "rev-vdW-DF2": -3.44, "r²SCAN+rVV10": -3.77, "optB88-vdW": -3.85, "BEEF-vdW": -2.93}, {"member": "R = 1H,1H,2H,2H-perfluorodecyl", "note": "One of the face's O has moved by 2.0 Å under the layer, and the values include that change of the face.", "rev-vdW-DF2": -3.55, "r²SCAN+rVV10": -4.03, "optB88-vdW": -4.17, "BEEF-vdW": -3.26}, {"member": "R = dodecyl", "note": "One of the face's O has moved by 2.2 Å under the layer, and the values include that change of the face.", "rev-vdW-DF2": -3.75, "r²SCAN+rVV10": -4.07, "optB88-vdW": -4.29, "BEEF-vdW": -3.18}, {"member": "R = octadecyl", "note": "One of the face's O has moved by 2.1 Å under the layer, and the values include that change of the face.", "rev-vdW-DF2": -4.23, "r²SCAN+rVV10": -4.55, "optB88-vdW": -4.98, "BEEF-vdW": -3.62}], "agreement": {"margin": 0.1, "all methods": {"on_each_member's_sign": {"agree": 6, "disagree": 0}, "on_each_pair's_order": {"agree": 14, "disagree": 0, "too_close_to_tell": 1}}, "r²SCAN+rVV10 against rev-vdW-DF2": {"on_each_member's_sign": {"agree": 6, "disagree": 0}, "on_each_pair's_order": {"agree": 14, "disagree": 0, "too_close_to_tell": 1}, "mean_difference": -0.35, "mean_absolute_difference_as_percent_of_the_mean_size": 9.9, "mean_absolute_difference_in_changes_between_members_as_percent_of_their_mean_size": 11.3}, "optB88-vdW against rev-vdW-DF2": {"on_each_member's_sign": {"agree": 6, "disagree": 0}, "on_each_pair's_order": {"agree": 15, "disagree": 0}, "mean_difference": -0.482, "mean_absolute_difference_as_percent_of_the_mean_size": 13.7, "mean_absolute_difference_in_changes_between_members_as_percent_of_their_mean_size": 43.0}, "BEEF-vdW against rev-vdW-DF2": {"on_each_member's_sign": {"agree": 6, "disagree": 0}, "on_each_pair's_order": {"agree": 14, "disagree": 0, "too_close_to_tell": 1}, "mean_difference": 0.493, "mean_absolute_difference_as_percent_of_the_mean_size": 14.0, "mean_absolute_difference_in_changes_between_members_as_percent_of_their_mean_size": 23.2}}}, {"quantity": "the change of work function, in eV", "methods_and_checks": ["Plane-wave PAW DFT in VASP 6.6.1, at 0 K with no vibrations. rev-vdW-DF2 relaxed the structures, and r²SCAN+rVV10, optB88-vdW and BEEF-vdW are single points on those. These calculations missed our marks against measured monolayers, as their changes of work function are off by 69 to 87%, mostly too negative, and their energies are unchecked. A second, harder search of 55 random layers found a packing over 0.1 eV lower for 3 of them, by up to 0.3 eV (16%). It moved their changes of work function, which depend strongly on the packing, by about 0.14 eV (12%) on average, and by up to 1.6 eV."], "members": [{"member": "R = butyl", "note": "One of the face's O has moved by 2.1 Å under the layer, and the values include that change of the face.", "rev-vdW-DF2": -1.76, "r²SCAN+rVV10": -1.76, "optB88-vdW": -1.76, "BEEF-vdW": -1.7}, {"member": "R = phenyl", "note": "One of the face's O has moved by 1.8 Å under the layer, and the values include that change of the face.", "rev-vdW-DF2": -1.24, "r²SCAN+rVV10": -1.22, "optB88-vdW": -1.25, "BEEF-vdW": -1.2}, {"member": "R = octyl", "note": "One of the face's O has moved by 2.1 Å under the layer, and the values include that change of the face.", "rev-vdW-DF2": -1.63, "r²SCAN+rVV10": -1.63, "optB88-vdW": -1.64, "BEEF-vdW": -1.58}, {"member": "R = 1H,1H,2H,2H-perfluorodecyl", "note": "One of the face's O has moved by 2.0 Å under the layer, and the values include that change of the face.", "rev-vdW-DF2": -0.85, "r²SCAN+rVV10": -0.84, "optB88-vdW": -0.85, "BEEF-vdW": -0.79}, {"member": "R = dodecyl", "note": "One of the face's O has moved by 2.2 Å under the layer, and the values include that change of the face.", "rev-vdW-DF2": -1.66, "r²SCAN+rVV10": -1.66, "optB88-vdW": -1.67, "BEEF-vdW": -1.6}, {"member": "R = octadecyl", "note": "One of the face's O has moved by 2.1 Å under the layer, and the values include that change of the face.", "rev-vdW-DF2": -1.61, "r²SCAN+rVV10": -1.61, "optB88-vdW": -1.62, "BEEF-vdW": -1.56}], "agreement": {"margin": 0.3, "all methods": {"on_each_member's_sign": {"agree": 6, "disagree": 0}, "on_each_pair's_order": {"agree": 9, "disagree": 0, "too_close_to_tell": 6}}, "r²SCAN+rVV10 against rev-vdW-DF2": {"on_each_member's_sign": {"agree": 6, "disagree": 0}, "on_each_pair's_order": {"agree": 9, "disagree": 0, "too_close_to_tell": 6}, "mean_difference": 0.005, "mean_absolute_difference_as_percent_of_the_mean_size": 0.3, "mean_absolute_difference_in_changes_between_members_as_percent_of_their_mean_size": 2.2}, "optB88-vdW against rev-vdW-DF2": {"on_each_member's_sign": {"agree": 6, "disagree": 0}, "on_each_pair's_order": {"agree": 9, "disagree": 0, "too_close_to_tell": 6}, "mean_difference": -0.00667, "mean_absolute_difference_as_percent_of_the_mean_size": 0.5, "mean_absolute_difference_in_changes_between_members_as_percent_of_their_mean_size": 1.4}, "BEEF-vdW against rev-vdW-DF2": {"on_each_member's_sign": {"agree": 6, "disagree": 0}, "on_each_pair's_order": {"agree": 9, "disagree": 0, "too_close_to_tell": 6}, "mean_difference": 0.0533, "mean_absolute_difference_as_percent_of_the_mean_size": 3.7, "mean_absolute_difference_in_changes_between_members_as_percent_of_their_mean_size": 2.4}}}]}